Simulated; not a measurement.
{"material": "Fm-3m ZrB₁₂(100) on Pca2₁ ZrO₂(100)", "family": "metals on semiconductors and insulators", "design": {"substrate": "ZrO2 Pca2_1", "film": "ZrB12", "fit": 1}, "method": "One abrupt interface between two stoichiometric slabs in vacuum, at 0 K, with the film strained to the substrate. Indices are on the axes of each space group's standard setting. Each crystal was relaxed beforehand in r²SCAN+rVV10 in VASP. The learned potential PET-MAD ranked its faces and endings, and with D3 chose the arrangement, and but for magnetic metals and some other magnets set the film's thinning and inner displacements and each slab's far face, which DFT holds as they are. r²SCAN+rVV10 in our DFT code (PAW, 480 eV, dipole correction) relaxed up to 6 Å on each side of the interface, and the same atoms of each slab alone, for up to three pairs of endings. The values are those of the pair with the highest work of separation less the cost of its two cuts, which is the potential's less what the bare slabs gain in DFT. Band edges are those of the unstrained bulk crystals in HSE06, plus any spin–orbit shift from r²SCAN in VASP, lined up by the atoms' potentials in each slab's middle, and followed to the interface along any field there.", "check_against_measurements": {"summary": "The barriers were compared with published measurements on 249 pairs, whatever face was measured and with a pair's two barriers related by its measured gap, and were 0.45 eV off for electrons and 0.53 for holes (root mean square), with the largest misses on wide gaps. Their differences between two substrates under one metal beat predicting none, though for electrons only narrowly without the gaps of over 5 eV, but those between two metals on one substrate didn't: they were 0.44 eV off against 0.38, though 70% of those measured at 0.2 eV or more had the right sign. The works were compared with those of 62 pairs, mostly from liquid drops on ceramics or glass and then raised by 28% (the median by which the solid metals' calculated surface energies exceed their liquids' measured surface tensions), and were 0.76 J/m² too high on average, most of all on nitrides, SiC and diamond, and their differences were worse than predicting none (1.04 against 0.54 J/m²). The dipole is unchecked. Where two metals' barriers were calculated to differ by 0.65 eV or more, the measured difference was typically a third of that, so a ranking of metals is the calculation's, and may not hold in real contacts. The 25 electron barriers that were calculated at 0.6 eV or less, with 1.5 eV or more for holes, were 0.5 eV too low on average. About a fifth of the library was added after this comparison: most of its magnets, ordered alloys and semimetals, every crystal of over 24 atoms, and those with Pr, Nd or a noble gas. Eleven electron barriers with those metals, seven of them Cr's, were then 0.77 eV off, or 0.43 without Cr on BN, which was 2.2 eV too low. Three more were stopped unfinished.", "properties": {"electron barrier": {"bar": "missed, with an error in a change of substrate of 0.63 eV, against a bar of 0.40 and 1.31 for predicting no change", "least_change_taken_as_resolved": "0.65 eV"}, "hole barrier": {"bar": "missed, with an error in a change of substrate of 0.80 eV, against a bar of 0.40 and 1.71 for predicting no change", "least_change_taken_as_resolved": "0.8 eV"}}, "failed": {"a barrier's change between two metals on one substrate": "an error of 0.44 eV, against a bar of 0.40 and 0.38 for predicting no change", "work of separation": "an error in a change of 1.04 J/m², against a bar of 0.45 and 0.54 for predicting no change"}}, "known_limit": "Against measurements of liquid metals on crystals with a gap, this method's works of separation did worse than predicting no change. They are those of ideal, clean faces, and can be many times the measured ones, above all on diamond, SiC and nitrides.", "warnings": ["Nothing tests how far the two crystals would react in time, or whether this interface could be grown. Other faces, endings or oxygen contents can give very different values."], "caution": "Some of these results are doubtful; see the notes after them.", "substrate": {"formula": "ZrO2", "space_group": "Pca2_1", "lattice_lengths_A": [5.272, 5.064, 5.085], "face": "(100)", "cells_in_the_ending": 1, "outer_planes_before_relaxing": "O, O at 0.5 Å, Zr at 1.1 Å, Zr at 1.4 Å (the cut goes through a plane of O₂, and leaves it partly filled, with O)", "on_the_relaxed_bare_face": "each element's outermost atom lies at a depth of 0.0 Å for O and 0.9 Å for Zr", "hse06_gap_eV": 5.5, "r2scan_rvv10_gap_without_spin_orbit_coupling_eV": 4.39, "spin_orbit_coupling_included": true, "bare_ionisation_energy_eV": 8.55, "bare_electron_affinity_eV": 3.05}, "film": {"formula": "ZrB12", "space_group": "Fm-3m", "lattice_lengths_A": [7.388, 7.388, 7.388], "face": "(100)", "cells_in_the_ending": 1, "outer_planes_before_relaxing": "B₄, B₄ at 1.2 Å, ZrB₄ at 2.4 Å", "on_the_relaxed_bare_face": "each element's outermost atom lies at a depth of 0.0 Å for B and 2.6 Å for Zr", "note": "The lattice lengths are the unstrained crystal's, and the bare levels the strained film's.", "bare_work_function_eV": 4.7}, "fit": "1 cell of ZrB₁₂(100) on 1 of ZrO₂(100), with [01-1] along [010], in 25.8 Å² and 81 atoms; the film is strained by −2.7% and −3.1% in the plane and +1.6% along its normal", "values": {"electron_barrier_eV": 1.74, "hole_barrier_eV": 3.77, "work_of_separation_J_per_m2": 2.45, "shortest_distance_across_A": 1.43, "interface_dipole_eV": -0.08}, "standard_errors": {}, "definitions": {"electron_barrier_eV": "The substrate's conduction edge less the Fermi level.", "hole_barrier_eV": "The Fermi level less the substrate's valence edge.", "work_of_separation_J_per_m2": "The energy to part the interface into two relaxed slabs, with the film still strained.", "shortest_distance_across_A": "The shortest distance between an atom of the substrate and one of the film.", "interface_dipole_eV": "How far joining raises the film's levels against the substrate's, from where a common vacuum level puts them."}, "search": ["the learned potential PET-MAD, with D3's dispersion, relaxed 32 placings of 2 pairs of endings, and has a work of separation of 2.51 J/m² for this one", "ZrO₂ ends, before relaxing and in one cell of its face, in O, O at 0.5 Å, Zr at 1.1 Å, Zr at 1.4 Å (the cut goes through a plane of O₂, and leaves it partly filled, with O)", "ZrB₁₂ ends, before relaxing and in one cell of its face, in B₄, B₄ at 1.2 Å, ZrB₄ at 2.4 Å"], "other_endings": ["in the same DFT with ZrB₁₂ ending in ZrB₄, B₄ at 1.3 Å, B₄ at 2.4 Å, which ranks 0.53 J/m² behind: electron barrier 0.96 eV, hole barrier 4.54 eV, dipole +0.36 eV and work of separation 1.95 J/m², with a bare work function of 4.37 eV for ZrB₁₂ and B–O nearest across (its joined cell's furthest atom, of O, moved 0.51 Å)"], "bonding": "shortest distance across 1.43 Å (B–O, the film's atom first); contacts within 1.17 times their covalent radii and 0.7 Å of both atoms' shortest: B–O 7.8 per nm² at 1.43–1.47 Å, B–Zr 7.8 per nm² at 2.81–2.85 Å", "structure": {"cell_A": [[5.064, 0.0, 0.0], [0.0, 5.085, 0.0], [0.0, 0.0, 43.2]], "symbols": "O O Zr Zr O O O O Zr Zr O O O O Zr Zr O O O O Zr Zr O O O O Zr Zr O O O O Zr Zr O O O O Zr Zr O O Zr B B B B B B B B B B B B Zr B B B B B B B B B B B B Zr B B B B B B B B B B B B", "substrate_atoms": 42, "positions_from_the_learned_potential_A": [[0.03, 3.84, 6.98], [2.51, 1.14, 7.16], [1.22, 2.55, 7.93], [3.83, 5.04, 8.08], [2.74, 3.48, 8.78], [0.1, 1.27, 9.04], [0.11, 3.8, 9.58], [2.77, 0.86, 9.91], [3.85, 2.54, 10.52], [1.19, 5.06, 10.81], [2.21, 3.31, 11.41], [4.89, 1.26, 11.83], [4.88, 3.8, 12.15], [2.17, 0.71, 12.62], [1.18, 2.55, 13.15], [3.88, 0.01, 13.48], [2.89, 3.25, 14.02], [0.19, 1.27, 14.54], [0.19, 3.81, 14.73], [2.89, 0.71, 15.25], [3.88, 2.55, 15.79], [1.18, 0.01, 16.12], [2.17, 3.25, 16.65], [4.87, 1.27, 17.18], [4.87, 3.81, 17.36], [2.17, 0.71, 17.89], [1.18, 2.55, 18.43], [3.88, 0.01, 18.75], [2.89, 3.25, 19.29], [0.18, 1.27, 19.81], [0.19, 3.81, 20.05], [2.87, 0.74, 20.55], [3.88, 2.55, 21.06], [1.17, 0.02, 21.38], [2.22, 3.3, 21.98], [4.91, 1.3, 22.39], [4.91, 3.83, 22.72], [2.19, 0.73, 23.2], [1.18, 2.53, 23.72], [3.8, 5.01, 24.01], [3.03, 3.11, 24.5], [0.09, 1.19, 24.84], [1.4, 4.62, 35.79], [4.02, 3.94, 36.05], [4.14, 0.54, 36.22], [2.08, 1.99, 36.05], [0.39, 1.86, 36.22], [4.79, 1.22, 34.75], [3.02, 2.99, 35.0], [3.05, 1.18, 34.93], [4.83, 2.96, 34.93], [0.55, 0.39, 33.57], [2.29, 3.73, 33.66], [2.29, 0.39, 33.64], [0.55, 3.73, 33.64], [3.97, 2.05, 32.33], [1.46, 1.23, 32.35], [1.44, 2.89, 32.36], [4.78, 4.56, 32.35], [3.12, 4.58, 32.36], [2.3, 3.72, 31.08], [0.56, 0.37, 31.09], [0.57, 3.72, 31.08], [2.3, 0.37, 31.09], [3.1, 2.91, 29.87], [4.84, 1.17, 29.86], [4.82, 2.9, 29.88], [3.1, 1.18, 29.86], [1.42, 4.58, 28.81], [3.93, 3.71, 28.56], [3.97, 0.3, 28.61], [2.29, 2.1, 28.57], [0.62, 2.07, 28.6], [4.68, 1.31, 27.29], [3.32, 2.68, 27.14], [2.96, 1.02, 27.34], [4.98, 3.03, 27.3], [0.4, 0.51, 26.06], [2.54, 3.48, 25.83], [2.16, 5.05, 26.31], [0.84, 3.93, 26.11]], "relaxed_positions_A": [[0.03, 3.84, 6.98], [2.51, 1.14, 7.16], [1.22, 2.55, 7.93], [3.83, 5.04, 8.08], [2.74, 3.48, 8.78], [0.1, 1.27, 9.04], [0.11, 3.8, 9.58], [2.77, 0.86, 9.91], [3.85, 2.54, 10.52], [1.19, 5.06, 10.81], [2.21, 3.31, 11.41], [4.89, 1.26, 11.83], [4.88, 3.8, 12.15], [2.17, 0.71, 12.62], [1.18, 2.55, 13.15], [3.88, 0.01, 13.48], [2.89, 3.25, 14.02], [0.19, 1.27, 14.54], [0.19, 3.81, 14.73], [2.89, 0.71, 15.25], [3.88, 2.55, 15.79], [1.18, 0.01, 16.12], [2.17, 3.25, 16.65], [4.87, 1.27, 17.18], [4.87, 3.81, 17.36], [2.17, 0.71, 17.89], [1.18, 2.55, 18.43], [3.88, 0.01, 18.75], [2.89, 3.25, 19.29], [0.19, 1.26, 19.78], [0.19, 3.81, 20.03], [2.88, 0.73, 20.53], [3.88, 2.54, 21.07], [1.18, 0.0, 21.39], [2.23, 3.29, 21.96], [4.9, 1.28, 22.38], [4.94, 3.83, 22.73], [2.19, 0.72, 23.19], [1.19, 2.51, 23.74], [3.81, 5.01, 24.01], [3.02, 3.14, 24.48], [0.09, 1.19, 24.88], [1.41, 4.63, 35.84], [4.03, 3.95, 36.1], [4.15, 0.56, 36.27], [2.09, 2.0, 36.1], [0.4, 1.87, 36.27], [4.79, 1.24, 34.8], [3.03, 3.0, 35.05], [3.06, 1.2, 34.98], [4.83, 2.97, 34.98], [0.55, 0.4, 33.62], [2.29, 3.75, 33.71], [2.3, 0.4, 33.69], [0.56, 3.74, 33.69], [3.97, 2.06, 32.38], [1.46, 1.24, 32.4], [1.45, 2.91, 32.41], [4.78, 4.58, 32.4], [3.13, 4.59, 32.41], [2.3, 3.74, 31.13], [0.57, 0.38, 31.14], [0.57, 3.73, 31.13], [2.3, 0.39, 31.14], [3.1, 2.93, 29.9], [4.86, 1.17, 29.89], [4.83, 2.91, 29.92], [3.11, 1.19, 29.91], [1.43, 4.61, 28.79], [3.94, 3.72, 28.6], [3.97, 0.31, 28.65], [2.3, 2.1, 28.6], [0.64, 2.07, 28.64], [4.7, 1.33, 27.33], [3.34, 2.68, 27.15], [2.98, 1.02, 27.35], [5.0, 3.05, 27.34], [0.41, 0.52, 26.1], [2.57, 3.44, 25.85], [2.17, 5.04, 26.33], [0.88, 3.93, 26.14]], "largest_force_eV_per_A": 0.068}, "notes_on_the_results": {"warnings": ["ZrO₂'s bare levels, and so the dipole, are those of its partly filled plane, and may be far from a real surface's. So may the line-up, where the crystals hardly bond."]}, "run_times": ["structure search with the learned potential PET-MAD and D3 (81 atoms): 217 s on 16 vCPUs (Intel Xeon).", "r²SCAN+rVV10 potentials and edges of a bulk crystal in our DFT code (12 atoms): 8 s on 16 vCPUs (Intel Xeon).", "HSE06 band edges of a bulk crystal in our DFT code (12 atoms): 8 s on 16 vCPUs (AMD EPYC).", "r²SCAN+rVV10 relaxation of a slab in our DFT code, 5 runs (39 to 81 atoms): 31 to 228 s each on 16 vCPUs (AMD EPYC, Intel Xeon).", "r²SCAN+rVV10 single point of a slab in our DFT code, 5 runs (39 to 81 atoms): 20 to 160 s each on 16 vCPUs (Intel Xeon)."]}